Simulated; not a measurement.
{"property": "cleavage with guests", "host": "TaN", "host_structure": "WC-type", "plane": "(1 0 -1 0)", "guest": "Ti on Ta sites", "coverage": "2.95 per nm², which is 1 in 4 of the plane's own cells", "series": ["The cleavage of WC-type TaN on (1 0 -1 0), with guests on Ta sites, 1 in 4 cells", "The cleavage of WC-type TaN on (1 0 -1 0), with Ti on Ta sites"], "definition": "The guests lie in an ordered sheet at the cut. The work of separation is the energy to part the crystal at a cut, per unit area, and so is the sum of the two new faces' energies. The rigid one moves the two sides apart with no atom relaxed, and the traction is its slope with the opening. The relaxed work's change for each guest is the guest's energy on the new face less that in the crystal, which is the segregation energy in Rice and Wang's theory of embrittlement. A negative one weakens the crystal. The number of guests is fixed, as in a fast fracture, and every cell is neutral. The relaxed work takes them from their lowest form in the crystal to their lowest on a face, and the rigid one parts the crystal as it has relaxed around them. The rigid values are those of one cut. The cut one layer further along, or one that leaves the guests on the other half, can be weaker. Other defects of the same atoms in the crystal, such as an interstitial guest beside a vacancy, weren't searched, and may be lower. The z axis is the plane's normal, so a slab's upper face is (1 0 -1 0).", "method": "r²SCAN in VASP 6.6.1 (a patched build), on 40 sites that are 12.7 Å thick, in a cell of 5.87 × 6.47 Å at 63°, with about 12.5 Å of vacuum once they're apart. The learned potential PET-MAD ranked the plane's cuts, of which r²SCAN's lowest was taken, and searched the clean faces for a reconstruction in this cell. It then relaxed the guest from the faces' outermost Ta sites, and from each sort of Ta site in the crystal, in 34 relaxations. r²SCAN relaxed the lowest forms, and every value and structure here is DFT's. In the crystal the plane's lattice and the cell's lean were held, and its height relaxed on the coarser mesh, so the traction at no opening isn't quite zero. Moments were tried with the guest in the crystal and on a face. In the guest's relaxations, the host's own atoms were given moments only on a face whose clean form has some. Proposed forms in which a layer peels off were left out, since in a metastable crystal they begin another phase. So were clean faces on which the search's heat or hard shakes had put an atom on another element's site, or sunk one metal below another, which takes diffusion. The slab's middle, with 8 of its atoms, was held as in the crystal. The rest was relaxed on 16 k-points, and the energy is on 48 k-points, with Methfessel–Paxton smearing of 0.2 eV and, where its faces differ, a dipole correction. A relaxation had that only if the slab has a gap and its two vacuum levels differ by over 1 eV. The closed cell has the same points in the plane, and its cut was opened by lengthening its third vector, with fewer points along that as it opens, which can move the curve's tail by up to 3% of the work. All values are from plane waves to 600 eV and the PAW datasets Ta_sv_GW, N_GW_new and Ti_sv_GW. Stresses were corrected for the basis's Pulay stress. Moments, parallel on each face, were tried on any d elements among the atoms that lose bonds, and then also on any C or N that loses about three or more. A magnetic state is given if it's over 4 meV lower, so where moments are just setting in, a traction can be too high by a few per cent of the peak. PBEsol, RPBE and r²SCAN+rVV10 repeated the key energies, and the traction at r²SCAN's peak, as single points on its structures, strained to their own lattices, but for r²SCAN+rVV10, which is on r²SCAN's. The other functionals had the starting moments of r²SCAN's magnetic states, and tried no others. Bader's charges are from critic2. Neighbours are listed out to 2.72 Å, or to 1.22 times the nearest one's distance if that is more, and gaps are those on the k-mesh. There is no spin–orbit coupling, zero-point motion or temperature.", "known_errors": "Values of this sort haven't been checked against measurements. In a few tests, a finer k-mesh, a thicker slab or single points in a second code, our DFT code, moved a guest's change in the relaxed work by about 0.01 eV, or under 1% of its cell's work. A harder search of 9 random cases moved none by over 0.01 eV. Those forms are included, but a face, or a guest on a site, may have a lower one too. The changes in the rigid work and the traction depend far more on the guest's form, and on how it lies to the cut: with N in AlN, two equally low forms give the first as 0.0 and −1.0 eV. ", "doubts": ["Some of these results are doubtful; see the notes after them."], "change_in_the_relaxed_work_eV_per_guest": {"r2SCAN": -0.33, "PBEsol": -0.3, "RPBE": -0.23, "r2SCAN+rVV10": -0.37}, "agreement_on_that_change": "The methods agree on the sign. They span 0.14 eV, or 46% of their mean size.", "change_in_the_relaxed_work_percent": {"r2SCAN": -3.7, "PBEsol": -3.4, "RPBE": -3.6, "r2SCAN+rVV10": -3.6}, "change_in_the_rigid_work_eV_per_guest": {"r2SCAN": null, "PBEsol": -0.58, "RPBE": -0.68, "r2SCAN+rVV10": null}, "change_in_the_peak_traction_percent": {"r2SCAN": -11.9, "PBEsol": -10.7, "RPBE": -12.0, "r2SCAN+rVV10": -11.5}, "agreement_on_the_traction's_change": "The methods agree on the sign. They span 1.3 percentage points, or 11% of their mean size.", "relaxed_work_of_separation_J_per_m2": {"with_guests": {"r2SCAN": 4.01, "PBEsol": 4.06, "RPBE": 2.81, "r2SCAN+rVV10": 4.76}, "clean": {"r2SCAN": 4.17, "PBEsol": 4.2, "RPBE": 2.92, "r2SCAN+rVV10": 4.94}}, "peak_traction_GPa": {"with_guests": {"r2SCAN": 55.4, "PBEsol": 56.2, "RPBE": 48.7, "r2SCAN+rVV10": 57.5}, "clean": {"r2SCAN": 62.9, "PBEsol": 63.0, "RPBE": 55.3, "r2SCAN+rVV10": 65.0}}, "cut": {"bonds_broken_in_the_cell": "8 Ta–N of 2.23 Å", "outermost_atoms": "4 N on the upper face and 4 Ta on the lower", "gap_between_its_atomic_planes_ang": 1.7}, "perfect_crystal_r2SCAN": {"space_group": "P-6m2 (187)", "conventional_cell_to_which_the_indices_refer": {"a_ang": 2.936, "c_ang": 2.885, "gamma": 120.0}, "atoms": [{"element": "Ta", "neighbours_ang": "6 N at 2.226", "bader_charge_e": 1.64}, {"element": "N", "neighbours_ang": "6 Ta at 2.226", "bader_charge_e": -1.64}]}, "guest_in_the_crystal_r2SCAN": {"distance_from_the_cut's_middle_ang": 0.84, "neighbours_ang": "6 N at 2.226", "bader_charge_e": 1.55, "expansion_along_the_normal_ang": -0.03, "starts_on_the_coarser_mesh": [{"start": "one of the search's", "ended": "as the one given"}], "structure": {"cell_ang": [[0.0, -5.872, 0.0], [5.769, -2.936, 0.0], [0.0, -1.468, 12.687]], "atoms_ang": ["N -1.446 0.001 1.691", "Ta 0.000 -2.935 3.365", "N -1.440 -1.468 4.224", "Ta 0.000 -4.404 5.915", "N -1.441 -2.936 6.764", "Ta 0.000 -5.871 8.463", "N -1.442 -4.404 9.304", "Ta 0.000 -7.346 11.012", "N -1.443 -5.872 11.847", "Ta 2.866 -1.468 0.853", "N 1.446 0.001 1.691", "Ta 2.885 -2.936 3.375", "N 1.440 -1.468 4.224", "Ta 2.884 -4.404 5.917", "N 1.441 -2.936 6.764", "Ta 2.884 -5.872 8.460", "N 1.442 -4.404 9.304", "Ta 2.885 -7.340 11.002", "N 1.443 -5.872 11.847", "Ta 5.769 -1.468 0.855", "N 4.323 -0.001 1.691", "Ta 5.769 -2.937 3.365", "N 4.328 -1.468 4.229", "Ta 5.769 -4.404 5.914", "N 4.328 -2.936 6.764", "Ta 5.769 -5.872 8.462", "N 4.327 -4.404 9.304", "Ta 5.769 -7.334 11.012", "N 4.326 -5.872 11.843", "Ta 8.673 -1.468 0.853", "N 7.215 -0.001 1.691", "Ta 8.654 -2.936 3.375", "N 7.210 -1.468 4.229", "Ta 8.654 -4.404 5.917", "N 7.211 -2.936 6.764", "Ta 8.654 -5.872 8.460", "N 7.211 -4.404 9.304", "Ta 8.654 -7.340 11.002", "N 7.213 -5.872 11.843", "Ti 0.000 -1.468 0.845"]}}, "guest_on_a_face_r2SCAN": {"face": "lower", "height_over_the_host's_outermost_atom_ang": -0.36, "neighbours_ang": "4 N at 2.082", "bader_charge_e": 1.64, "work_function_eV": {"upper_face": 5.44, "lower_face": 3.83}, "starts_on_the_coarser_mesh": [{"start": "one of the search's", "ended": "as the one given"}], "structure": {"cell_ang": [[0.0, -5.872, 0.0], [5.769, -2.936, 0.0], [0.0, 0.0, 23.5]], "atoms_ang": ["N 0.006 -0.004 6.072", "Ta -0.001 -2.939 8.766", "N -1.449 -1.468 9.657", "Ta 0.000 -4.404 11.335", "N -1.442 -2.936 12.183", "Ta 0.000 -5.872 13.887", "N -1.442 -4.404 14.727", "Ta 0.000 -7.340 16.487", "N -1.442 -5.872 17.086", "Ta 4.302 -1.468 6.463", "N 2.879 -0.004 6.072", "Ta 2.886 -2.939 8.766", "N 1.442 -1.468 9.628", "Ta 2.885 -4.404 11.335", "N 1.442 -2.936 12.183", "Ta 2.885 -5.872 13.887", "N 1.442 -4.404 14.727", "Ta 2.885 -7.340 16.487", "N 1.442 -5.872 17.086", "Ta 7.212 -1.468 6.460", "N 5.775 0.003 6.072", "Ta 5.768 -2.933 8.766", "N 4.334 -1.468 9.657", "Ta 5.769 -4.404 11.335", "N 4.327 -2.936 12.183", "Ta 5.769 -5.872 13.887", "N 4.327 -4.404 14.727", "Ta 5.769 -7.340 16.486", "N 4.327 -5.872 17.086", "Ta 10.121 -1.468 6.463", "N 8.648 0.003 6.072", "Ta 8.655 -2.933 8.766", "N 7.212 -1.468 9.658", "Ta 8.654 -4.404 11.335", "N 7.212 -2.936 12.183", "Ta 8.654 -5.872 13.887", "N 7.212 -4.404 14.728", "Ta 8.654 -7.340 16.486", "N 7.212 -5.872 17.086", "Ti 1.442 -1.468 6.429"]}}, "clean_slab_r2SCAN": {"work_function_eV": {"upper_face": 5.45, "lower_face": 3.86}, "largest_move_from_the_crystal's_sites_ang": 1.84}, "rigid_opening_with_guests_r2SCAN": {"columns": ["opening_ang", "energy_J_per_m2", "traction_GPa", "largest_moment_muB"], "rows": ["0 | 0.0 | -0.21 | –", "0.25 | 0.654 | 44.5 | –", "0.45 | 1.67 | 54.7 | –", "0.53 | 2.111 | 55.4 | –", "0.65 | 2.77 | 54.2 | –", "0.9 | 4.041 | 46.7 | –", "1.4 | 5.611 | 14.9 | 0.83", "2.2 | 6.225 | 3.98 | 0.97", "apart | 6.58 | – | 0.88"]}, "rigid_opening_clean_r2SCAN": {"columns": ["opening_ang", "energy_J_per_m2", "traction_GPa", "largest_moment_muB"], "rows": ["0 | 0.0 | 0.01 | –", "0.25 | 0.727 | 50.0 | –", "0.45 | 1.879 | 62.3 | –", "0.51 | 2.256 | 62.9 | –", "0.65 | 3.128 | 60.9 | –", "0.9 | 4.535 | 50.7 | –", "1.4 | 6.119 | 12.6 | 0.72", "2.2 | 6.695 | 3.99 | 0.78", "apart | 6.938 | – | 0.2"]}, "notes_on_the_results": {"doubts": ["From either of two starts, a single point for PBEsol's value kept under half the moments of the state that it repeats, so it may be another magnetic state's.", "From either of two starts, a single point for RPBE's value kept under half the moments of the state that it repeats, so it may be another magnetic state's.", "r²SCAN gave the host's atoms at the faces moments of up to 0.83 μB, though the crystal isn't a magnet. It tends to overstate metals' magnetism.", "Even in the plane's own cell, the clean faces are a reconstruction that the search found, and which may need heat to form. Relaxed as they were cut, their work without spin is 1.98 J/m², or 48%, higher.", "In r²SCAN, with or without rVV10, the rigid cut's Ta face has several magnetic orders, and the cuts with and without the guest needn't be in the same one, so those two changes in the rigid work aren't given."]}, "run_times": ["r²SCAN relaxation of the crystal, in VASP (2 atoms): 229 s on 16 vCPUs (AMD EPYC).", "a search of cuts and their faces on the learned potential PET-MAD (10 atoms): 109 s on 16 vCPUs (AMD EPYC).", "r²SCAN relaxation of a slab, in VASP, 2 runs (10 atoms): 263 to 290 s each on 16 vCPUs (AMD EPYC).", "r²SCAN trial of moments, in VASP (10 atoms): 219 s on 16 vCPUs (AMD EPYC).", "r²SCAN relaxation of a slab, from a shake, in VASP (10 atoms): 478 s on 16 vCPUs (AMD EPYC).", "a search of faces in a wider cell on the learned potential PET-MAD (40 atoms): 562 s on 16 vCPUs (AMD EPYC).", "r²SCAN relaxation of a slab, in VASP, 2 runs (40 atoms): 622 to 1,322 s each on 32 vCPUs (AMD EPYC, Intel Xeon).", "r²SCAN trial of moments, in VASP, 4 runs (40 atoms): 903 to 1,871 s each on 32 vCPUs (AMD EPYC, Intel Xeon).", "r²SCAN relaxation of a slab, from a shake, in VASP (40 atoms): 2,639 s on 32 vCPUs (AMD EPYC).", "a search of a guest's sites on the learned potential PET-MAD (40 atoms): 50 s on 16 vCPUs (Intel Xeon).", "r²SCAN single point of the closed cell, in VASP, 3 runs (40 atoms): 424 to 1,264 s each on 32 vCPUs (AMD EPYC).", "r²SCAN single point of a slab, in VASP, 4 runs (40 atoms): 1,896 to 8,454 s each on 32 vCPUs (AMD EPYC).", "r²SCAN single point of a partly opened cut, in VASP, 14 runs (40 atoms): 965 to 7,482 s each on 32 vCPUs (AMD EPYC, Intel Xeon).", "PBEsol relaxation of the crystal, in VASP (2 atoms): 56 s on 16 vCPUs (AMD EPYC).", "PBEsol single point of the closed cell, in VASP, 2 runs (40 atoms): 699 to 991 s each on 32 vCPUs (AMD EPYC).", "PBEsol single point of a slab, in VASP, 6 runs (40 atoms): 795 to 4,530 s each on 32 vCPUs (AMD EPYC, Intel Xeon).", "PBEsol single point of a partly opened cut, in VASP, 2 runs (40 atoms): 984 to 1,185 s each on 32 vCPUs (AMD EPYC).", "RPBE relaxation of the crystal, in VASP (2 atoms): 53 s on 16 vCPUs (AMD EPYC).", "RPBE single point of the closed cell, in VASP, 2 runs (40 atoms): 625 to 761 s each on 32 vCPUs (AMD EPYC, Intel Xeon).", "RPBE single point of a slab, in VASP, 6 runs (40 atoms): 1,080 to 7,347 s each on 32 vCPUs (AMD EPYC, Intel Xeon).", "RPBE single point of a partly opened cut, in VASP, 2 runs (40 atoms): 906 to 1,547 s each on 32 vCPUs (AMD EPYC, Intel Xeon).", "r²SCAN+rVV10 single point of the closed cell, in VASP, 2 runs (40 atoms): 1,363 to 1,452 s each on 32 vCPUs (AMD EPYC).", "r²SCAN+rVV10 single point of a slab, in VASP, 4 runs (40 atoms): 1,829 to 3,946 s each on 32 vCPUs (AMD EPYC, Intel Xeon).", "r²SCAN+rVV10 single point of a partly opened cut, in VASP, 2 runs (40 atoms): 983 to 1,014 s each on 32 vCPUs (AMD EPYC, Intel Xeon).", "r²SCAN relaxation of the crystal with its guest, in VASP, 2 runs (40 atoms): 1,127 to 1,271 s each on 32 vCPUs (AMD EPYC)."]}